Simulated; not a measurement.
{"formula": "NaEu3Ti4O12", "space_group": "Pm", "property": "orbital make-up of the electronic states", "method": {"name": "r²SCAN, with Löwdin's projections of the states", "program": "our DFT code", "known_error": "In our tests on 61 crystals, our DFT code and VASP agreed within 0.05 eV on a centre and 1 point on a share nine times in ten, but another choice of orbitals often changes a share by 10 to 60% of itself, and typically moves a centre by 0.1 eV, or by 0.3 for an early metal's d and 0.7 for a metal's p."}, "notes": ["Our DFT code projects the states on free atoms' orbitals, made orthogonal by Löwdin's method, and our own script averages over energy, so counts and shares are approximate.", "A shell's centre is the mean energy of the middle 80% of its filled states, over all its element's atoms, and its marks are the means around their 10% and 90% points. Its count includes its share of the bonds, so a formally empty shell has one too.", "What a shell has below the lowest energy that is counted, as in the 2s bands of N, O and F, is left out, so its count can be short.", "Energies are from the Fermi level, and states are counted down to −12 eV. A shell may have gaps between its marks, so its centre is a mean and needn't be a level. Weight in a distant band can pull a mark far out, and the centre too.", "Densities of states are of both spins, and are converged to about 5%, except beside narrow peaks and in dips. Those at the Fermi level are averaged over about 0.1 eV, so beside a steep edge they take in its tail.", "The rest of the states lies in shells that aren't named, such as most elements' outer s, or in no orbital, as between the atoms. Most metals' empty p shells aren't projected on, so their neighbours' counts and shares take in part of that weight.", "The d shell of Eu is wide enough to take in part of the neighbours' states, so its weight in the filled states and at the Fermi level can be too high.", "These states are calculated without spin–orbit coupling, which would split Eu 4f.", "The remaining notes are on the crystal's structure and ground state.", "r²SCAN can make the volume of a compound of divalent Eu 5% too small.", "r²SCAN can choose the wrong magnetic order in a metal."], "caution": "The crystal's structure or ground state is in some doubt; see the notes after the results.", "structure": {"cell": {"a": 5.457, "b": 7.735, "c": 5.477, "beta": 90.12}, "sites": [["Na", "1a", -0.0064, 0, 0.0127], ["Eu", "1a", 0.4921, 0, 0.5004], ["Eu", "1b", 0.5006, 0.5, 0.548], ["Eu", "1b", 0.9912, 0.5, 0.0521], ["Ti", "2c", 0.4897, 0.2442, 0.0261], ["Ti", "2c", 0.9943, 0.2466, 0.5313], ["O", "1a", 0.5585, 0, 0.0151], ["O", "1a", 0.9437, 0, 0.5383], ["O", "1b", 0.0577, 0.5, 0.5006], ["O", "1b", 0.44, 0.5, 0.0166], ["O", "2c", 0.2235, 0.218, 0.2377], ["O", "2c", 0.288, 0.2304, 0.729], ["O", "2c", 0.7197, 0.2787, 0.298], ["O", "2c", 0.7782, 0.2901, 0.7923]], "relaxed_in": "r²SCAN", "starting_structure": "a guess, made by putting other elements into another crystal's structure, and relaxing or resizing it with learned potentials"}, "values": {"filled_shells": {"Eu 5d": {"electrons_per_atom": 0.9, "centre_eV": -5.23, "lower_mark_eV": -6.7, "upper_mark_eV": -3.4}, "Eu 4f": {"electrons_per_atom": 6.6, "centre_eV": -0.5, "lower_mark_eV": -0.8, "upper_mark_eV": -0.2}, "Ti 3d": {"electrons_per_atom": 2.0, "centre_eV": -5.73, "lower_mark_eV": -6.8, "upper_mark_eV": -3.8}, "O 2p": {"electrons_per_atom": 4.9, "centre_eV": -4.76, "lower_mark_eV": -6.5, "upper_mark_eV": -3.1}}, "states_at_the_fermi_level_per_eV_per_atom": 0.71, "mean_states_per_eV_per_atom_in_ranges_from_the_fermi_level": {"−1.5 to 0 eV": 0.67, "−0.3 to 0 eV": 0.53, "0 to 0.3 eV": 0.21, "0 to 1.5 eV": 0.4}, "shares_at_the_fermi_level_percent": {"Eu 4f": 93, "Ti 3d": 3, "O 2p": 3, "Eu 5d": 1, "the rest": 1}, "states_at_the_fermi_level_per_eV_per_atom_of_its_element": {"Eu 5d": 0.026, "Eu 4f": 4.39, "Ti 3d": 0.1, "O 2p": 0.031}}, "ground_state": {"method": "r²SCAN", "program": "our DFT code", "energy_above_hull_meV_per_atom": 0, "magnetic_order": "ferromagnetic", "kind_of_order_is_decided_in_this_method": false}, "notes_on_the_results": {"notes": ["Within 1.5 eV of the Fermi level the density of states, per eV and atom and averaged over about 0.1 eV, is highest (1.86) at −0.35 eV. It stays above half of that from −0.78 to −0.28 eV. Unaveraged, it is under 0.002, as in a gap or a very light band, from about −2.72 to −0.92 eV.", "The remaining notes are on the crystal's structure and ground state.", "The magnetic order is undecided, since the lowest states are too close to rank with confidence.", "r²SCAN puts europium's filled 4f states too high, which often closes a gap, and then makes its magnetic order unreliable. In that functional the crystal's electrons nearly fill whole bands, so the real one may well be a semiconductor."]}, "run_times": {"this_property": ["Our DFT code, r²SCAN single point with density of states (20 atoms, 245 k-points, 1,296-point k-mesh for the density of states, spin-polarised): 29 min on 16 vCPUs (Intel Xeon)."]}}